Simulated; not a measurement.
{"property": "nucleation of a metal on a surface: a small cluster, flat against heaped", "metal": "Co", "atoms": 3, "substrate": "bare β-Si₃N₄(0001)", "series": ["Co clusters on bare β-Si₃N₄(0001), by the number of atoms", "Clusters of 3 atoms on bare β-Si₃N₄(0001), by the metal", "Clusters of 3 Co atoms, by the substrate"], "slab": "The slab was cut from the bulk crystal, with five atomic planes. Its lowest layers are held at the bulk's places, and their cut bonds are capped with H. Its top was annealed with the learned potential PET-MAD-S 1.6, and r²SCAN+rVV10 then chose among several forms. Its cell has 123 atoms. This is the cleaved face, whose threefold Si and twofold N atoms have states in the gap. The crystal's own narrow channels run straight through the slab, to its held back. So a structure in which the slab's atoms have moved far can count some of that gain as binding.", "method": "Plane-wave PAW DFT, with a dipole correction, a 2×2 k-mesh and 0.03 eV of Gaussian smearing, from which the energies are extrapolated to none. r²SCAN+rVV10 (cutoff 510 eV) chose the structures. PBEsol (510 eV) and rev-vdW-DF2 (510 eV) relaxed those again wherever they give a value, with no wider search. All are on r²SCAN+rVV10's lattice. In the DFT code each final energy had a search for lower electronic states with collinear spins, which doesn't try every magnetic order. There is no spin–orbit, zero-point or thermal term, and no vibrations were calculated. The free atom is in each method's lowest state, which needn't be the real atom's.", "search": "The learned potentials PET-MAD-S v1.6.0 and PET-OMat-S v1.0.0 (with D3) and a third one relaxed 370 random, grown and altered starts, and any that split or came within 4.3 Å of its periodic image was dropped. r²SCAN+rVV10 at 450 eV on a 1×1 k-mesh shifted off Γ began to relax 16 of their low structures, and went on with 4, of which 2 had the full settings. A potential also chose some of the relaxations' steps, but every structure here ends on DFT's own forces (at most 0.06 eV/Å, or 0.08 in the other relaxed methods).", "definitions": "A cluster is heaped if an atom sits on top of others, or stands over 1.2 Å above one and clearly further from the slab, so an upright one counts. Any other is called flat, and can be tilted, puckered or even three-dimensional. Either may be a saddle. One under which a bond of the slab has parted counts apart, as reacted. Reactions, alloying and defects weren't searched for. But for their difference, the energies are of the lower of flat and heaped, and a positive binding is a gain.", "known_errors": "This method missed our own marks against measurements. In r²SCAN+rVV10, dimers' binding on metals had a median error of 47% (0.09 eV; always guessing the measured median gives 34%), too strong in 6 of 14, with the right sign in 10 of 11 changes over 0.1 eV. Lone atoms' binding, nearly all on metals, had a median error of 26% (0.53 eV; always guessing the measured median gives 15%), too strong in 21 of 26, with the right sign in 48 of 62 changes over 0.1 eV. Whether the flat cluster of six is the lower gave the observed wetting in 50 of 59 pairs, and wrongly said 'wets' in 9 and 'does not wet' in 0, while guessing that metals alone are wetted gets 50. No nitride, silica or passivated face was among these. A search of twice the effort from another seed, on 25 random pairs of this sort, ended over 0.1 eV lower for 8 of 129 structures and as much higher for 1 (by at most 1.2 eV, or 11% of that one's binding against free atoms). It found 6 forms that the first hadn't, and missed 3. With a denser mesh (and a metal one layer thicker) or a wider sheet, the binding per atom of 12 clusters of four against free atoms moved by at most 0.09 eV (2%). Heaped less flat moved by at most 0.11 eV (10% of its mean size), but for one case whose new search missed the lowest heap, by 2.0 eV.", "energies_eV": {"binding per atom, against lone adatoms": {"r²SCAN+rVV10": -0.05, "PBEsol": 0.1, "rev-vdW-DF2": 0.14}, "binding of the last atom, against a lone adatom": {"r²SCAN+rVV10": 0.26, "PBEsol": 0.33, "rev-vdW-DF2": 0.38}, "energy per atom over the bulk metal": {"r²SCAN+rVV10": 0.35, "PBEsol": 0.6, "rev-vdW-DF2": 0.51}, "binding per atom, against free atoms": {"r²SCAN+rVV10": 4.55, "PBEsol": 5.22, "rev-vdW-DF2": 4.66}}, "agreement_on_the_sign": {"binding per atom, against lone adatoms": "the methods disagree"}, "changes_of_form": ["In PBEsol the heaped cluster became flat."], "structures_in_r²SCAN+rVV10": {"surface_cell_ang": [[13.16, 0.0], [-6.58, 11.4]], "flat": {"shape": "planar", "raised_atoms": 0, "distances_between_neighbours_ang": [2.27, 2.32, 2.38], "each_atom's_nearest_in_the_slab_ang": ["N 1.86", "N 1.85", "N 1.83"], "heights_over_the_clean_slab's_highest_atom_but_H_ang": [1.0, 1.01, 0.97], "largest_move_of_a_slab_atom_but_H_ang": 0.43, "bader_charge_e": 1.18, "atoms'_Hirshfeld_moments_muB": [2.4, 2.3, 2.1], "moment_of_the_cell_muB": 7.0, "highest_filled_and_lowest_empty_level_on_the_mesh_from_the_vacuum_eV": [-5.36, -4.9], "binding_within_the_cluster_lifted_off_and_frozen_eV": 4.37, "binding_of_that_frozen_cluster_to_the_slab_eV": 9.26, "distance_to_its_periodic_image_ang": 11.2, "atoms_from_its_middle_ang": ["Co 1.31 0.03 0.01", "Co -0.66 -1.20 0.02", "Co -0.65 1.18 -0.03"], "nearest_slab_atoms_ang": ["N -0.29 2.46 -1.28", "N -1.98 -1.32 -1.27", "N 2.23 -0.92 -1.30", "Si 1.14 -2.21 -1.23", "Si -2.54 0.30 -1.24", "Si 1.41 2.15 -1.17", "Si -1.53 -2.16 -2.69", "Si 2.72 -0.08 -2.70", "Si -1.23 2.54 -2.71", "N 0.21 -2.33 -2.70", "N -2.24 1.13 -2.73", "N 1.97 1.49 -2.70"]}, "heaped": {"shape": "planar", "raised_atoms": 1, "distances_between_neighbours_ang": [2.15, 2.39, 2.87], "each_atom's_nearest_in_the_slab_ang": ["N 2.07, N 2.09", "N 1.95", "N 3.22"], "heights_over_the_clean_slab's_highest_atom_but_H_ang": [0.49, 1.04, 2.45], "largest_move_of_a_slab_atom_but_H_ang": 0.46, "bader_charge_e": 1.04, "atoms'_Hirshfeld_moments_muB": [2.0, 2.4, 2.6], "moment_of_the_cell_muB": 7.0, "highest_filled_and_lowest_empty_level_on_the_mesh_from_the_vacuum_eV": [-4.7, -3.92], "binding_within_the_cluster_lifted_off_and_frozen_eV": 3.97, "binding_of_that_frozen_cluster_to_the_slab_eV": 6.38, "distance_to_its_periodic_image_ang": 10.4, "atoms_from_its_middle_ang": ["Co 1.24 0.04 -0.84", "Co -1.58 -0.13 -0.28", "Co 0.34 0.08 1.12"], "nearest_slab_atoms_ang": ["N -2.03 -1.53 -1.56", "N 0.48 1.82 -1.59", "N 2.08 -1.73 -1.55", "Si -2.82 1.55 -1.45", "N 0.14 -0.51 -2.97", "Si 0.87 1.09 -3.09", "Si 3.49 1.00 -1.57", "N 2.57 0.83 -3.08", "Si -1.59 -0.67 -3.02", "Si 1.17 -1.91 -3.00", "N -2.24 0.90 -3.05", "Si 3.71 -1.87 -1.78", "N 4.55 -0.46 -1.33"]}}, "lone_adatom": {"binding_against_the_free_atom_eV": {"r²SCAN+rVV10": 4.59, "PBEsol": 5.12, "rev-vdW-DF2": 4.53}, "in_r²SCAN+rVV10": {"each_atom's_nearest_in_the_slab_ang": ["N 1.93, N 2.05"], "heights_over_the_clean_slab's_highest_atom_but_H_ang": [0.16], "largest_move_of_a_slab_atom_but_H_ang": 0.37, "bader_charge_e": 0.79, "atoms'_Hirshfeld_moments_muB": [2.0], "moment_of_the_cell_muB": 1.0, "highest_filled_and_lowest_empty_level_on_the_mesh_from_the_vacuum_eV": [-5.47, -3.9]}}, "free_atom's_unpaired_electrons": {"r²SCAN+rVV10": 3.0, "PBEsol": 3.0, "rev-vdW-DF2": 3.0, "HSE06+D3(BJ)": 3.0}, "bulk_metal_cohesive_energy_eV": {"r²SCAN+rVV10": 4.89, "PBEsol": 5.82, "rev-vdW-DF2": 5.17}, "fcc_Co_over_the_hcp_that_is_the_reference_eV": {"r²SCAN+rVV10": -0.04, "PBEsol": 0.02, "rev-vdW-DF2": 0.02}, "clean_slab_in_r²SCAN+rVV10": {"band_edges_from_the_vacuum_on_a_3x3_mesh_through_Gamma_eV": [-6.19, -3.34]}, "other_runs": "Those of the lone adatom, the clean slab and the other references are in this pair's record of two atoms, and each smaller cluster's in its own.", "notes_on_the_results": {"doubts": ["With 3 Co, a heaped structure that was about 1.0 eV lower on the rough settings didn't keep that form as it was relaxed further. So the heaped one that is left lies high, and the energies that would rest on it are left out."]}, "run_times": ["relaxations with a learned potential, and not DFT, 4 runs (126 atoms): 1 to 19 s each on one shared H100.", "search for a cluster's structures on the learned potential PET-MAD-S v1.6.0 (126 atoms): 1,244 s on 8 vCPUs (AMD EPYC).", "search for a cluster's structures on the learned potential PET-OMat-S v1.0.0 (126 atoms): 969 s on 8 vCPUs (AMD EPYC).", "r²SCAN+rVV10 points of a first look at a cluster, in the DFT code, 8 runs (126 atoms): 138 to 260 s each on 8 vCPUs (AMD EPYC, Intel Xeon).", "r²SCAN+rVV10 points of a first look at a cluster (first steps chosen on PET-MAD-S v1.6.0, corrected to them), in the DFT code, 4 runs (126 atoms): 134 to 315 s each on 8 vCPUs (AMD EPYC, Intel Xeon).", "r²SCAN+rVV10 points of a first look at a cluster (first steps chosen on PET-OMat-S v1.0.0, corrected to them), in the DFT code, 4 runs (126 atoms): 160 to 303 s each on 8 vCPUs (AMD EPYC, Intel Xeon).", "r²SCAN+rVV10 points that relax a cluster (first steps chosen on PET-MAD-S v1.6.0, corrected to them), in the DFT code, 2 runs (126 atoms): 334 to 501 s each on 8 vCPUs (AMD EPYC, Intel Xeon).", "r²SCAN+rVV10 points that relax a cluster, in the DFT code (126 atoms): 2,410 s on 8 vCPUs (Intel Xeon).", "r²SCAN+rVV10 points that relax a cluster (first steps chosen on PET-OMat-S v1.0.0, corrected to them), in the DFT code (126 atoms): 790 s on 8 vCPUs (AMD EPYC).", "r²SCAN+rVV10 points that relax a cluster, with the search for lower states (first steps chosen on PET-MAD-S v1.6.0, corrected to them), in the DFT code (126 atoms): 1,260 s on 16 vCPUs (Intel Xeon).", "r²SCAN+rVV10 points that relax a cluster, with the search for lower states (first steps chosen on PET-OMat-S v1.0.0, corrected to them), in the DFT code (126 atoms): 1,294 s on 16 vCPUs (AMD EPYC).", "PBEsol points that relax a cluster, with the search for lower states (first steps chosen on PET-MAD-S v1.6.0, corrected to them), in the DFT code (126 atoms): 663 s on 16 vCPUs (AMD EPYC).", "rev-vdW-DF2 points that relax a cluster, with the search for lower states (first steps chosen on PET-MAD-S v1.6.0, corrected to them), in the DFT code (126 atoms): 480 s on 16 vCPUs (AMD EPYC).", "r²SCAN+rVV10 single points of a cluster lifted off its slab, with the search for lower states, in the DFT code, 2 runs (3 atoms): 675 to 1,120 s each on 8 vCPUs (AMD EPYC 9755).", "PBEsol points that relax a cluster, with the search for lower states (first steps chosen on PET-OMat-S v1.0.0, corrected to them), in the DFT code (126 atoms): 1,811 s on 16 vCPUs (Intel Xeon).", "rev-vdW-DF2 points that relax a cluster, with the search for lower states (first steps chosen on PET-OMat-S v1.0.0, corrected to them), in the DFT code (126 atoms): 1,297 s on 16 vCPUs (Intel Xeon)."]}